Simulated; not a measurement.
{"material": "P-3m1 Ag₂F(10-10) on Pmc2₁ AlGaN₂(100) [wurtzite (11-20)]", "family": "metals on semiconductors and insulators", "design": {"substrate": "AlGaN2", "film": "Ag2F", "fit": 1}, "method": "One abrupt interface between two stoichiometric slabs in vacuum, at 0 K, with the film strained to the substrate. Indices are on the axes of each space group's standard setting. Each crystal was relaxed beforehand in r²SCAN+rVV10 in VASP. The learned potential PET-MAD ranked its faces and endings, and with D3 chose the arrangement, and but for magnetic metals and some other magnets set the film's thinning and inner displacements and each slab's far face, which DFT holds as they are. r²SCAN+rVV10 in our DFT code (PAW, 480 eV, dipole correction) relaxed up to 6 Å on each side of the interface, and the same atoms of each slab alone, for up to three pairs of endings. The values are those of the pair with the highest work of separation less the cost of its two cuts, which is the potential's less what the bare slabs gain in DFT. Band edges are those of the unstrained bulk crystals in HSE06, plus any spin–orbit shift from r²SCAN in VASP, lined up by the atoms' potentials in each slab's middle, and followed to the interface along any field there.", "check_against_measurements": {"summary": "The barriers were compared with published measurements on 249 pairs, whatever face was measured and with a pair's two barriers related by its measured gap, and were 0.45 eV off for electrons and 0.53 for holes (root mean square), with the largest misses on wide gaps. Their differences between two substrates under one metal beat predicting none, though for electrons only narrowly without the gaps of over 5 eV, but those between two metals on one substrate didn't: they were 0.44 eV off against 0.38, though 70% of those measured at 0.2 eV or more had the right sign. The works were compared with those of 62 pairs, mostly from liquid drops on ceramics or glass and then raised by 28% (the median by which the solid metals' calculated surface energies exceed their liquids' measured surface tensions), and were 0.76 J/m² too high on average, most of all on nitrides, SiC and diamond, and their differences were worse than predicting none (1.04 against 0.54 J/m²). The dipole is unchecked. Where two metals' barriers were calculated to differ by 0.65 eV or more, the measured difference was typically a third of that, so a ranking of metals is the calculation's, and may not hold in real contacts. The 25 electron barriers that were calculated at 0.6 eV or less, with 1.5 eV or more for holes, were 0.5 eV too low on average. About a fifth of the library was added after this comparison: most of its magnets, ordered alloys and semimetals, every crystal of over 24 atoms, and those with Pr, Nd or a noble gas. Eleven electron barriers with those metals, seven of them Cr's, were then 0.77 eV off, or 0.43 without Cr on BN, which was 2.2 eV too low. Three more were stopped unfinished.", "properties": {"electron barrier": {"bar": "missed, with an error in a change of substrate of 0.63 eV, against a bar of 0.40 and 1.31 for predicting no change", "least_change_taken_as_resolved": "0.65 eV"}, "hole barrier": {"bar": "missed, with an error in a change of substrate of 0.80 eV, against a bar of 0.40 and 1.71 for predicting no change", "least_change_taken_as_resolved": "0.8 eV"}}, "failed": {"a barrier's change between two metals on one substrate": "an error of 0.44 eV, against a bar of 0.40 and 0.38 for predicting no change", "work of separation": "an error in a change of 1.04 J/m², against a bar of 0.45 and 0.54 for predicting no change"}}, "known_limit": "Against measurements of liquid metals on crystals with a gap, this method's works of separation did worse than predicting no change. They are those of ideal, clean faces, and can be many times the measured ones, above all on diamond, SiC and nitrides.", "warnings": ["Under this face, AlGaN₂'s ordered cell has planes with unlike shares of Ga and Al, where a random alloy's are alike. So its bare levels and the values belong to this ordering and ending, and needn't be the alloy's.", "AlGaN₂ is a small ordered cell, which stands for a crystal whose mixed atoms are usually disordered. Its gap and band edges may differ from a random one's by a few tenths of an eV.", "Nothing tests how far the two crystals would react in time, or whether this interface could be grown. Other faces, endings or oxygen contents can give very different values."], "caution": "Some of these results are doubtful; see the notes after them.", "substrate": {"formula": "AlGaN2", "space_group": "Pmc2_1", "lattice_lengths_A": [3.141, 5.435, 5.088], "face": "(100)", "cells_in_the_ending": 1, "outer_planes_before_relaxing": "Al₂N₂, Ga₂N₂ at 1.6 Å", "on_the_relaxed_bare_face": "each element's outermost atom lies at a depth of 0.0 Å for N, 0.2 Å for Al and 1.5 Å for Ga", "hse06_gap_eV": 4.39, "r2scan_rvv10_gap_without_spin_orbit_coupling_eV": 3.55, "spin_orbit_coupling_included": true, "bare_ionisation_energy_eV": 6.69, "bare_electron_affinity_eV": 2.3}, "film": {"formula": "Ag2F", "space_group": "P-3m1", "lattice_lengths_A": [2.97, 2.97, 5.714], "face": "(10-10)", "cells_in_the_ending": 1, "outer_planes_before_relaxing": "Ag, F at 0.9 Å, Ag at 1.7 Å, Ag at 2.6 Å", "on_the_relaxed_bare_face": "each element's outermost atom lies at a depth of 0.0 Å for F and 0.3 Å for Ag", "note": "The lattice lengths are the unstrained crystal's, and the bare levels the strained film's.", "bare_work_function_eV": 4.98}, "fit": "5 cells of Ag₂F(10-10) on 3 of AlGaN₂(100), with [0001] along [010], in 83.0 Å² and 219 atoms; the film is strained by +2.8% and −4.9% in the plane and +2.6% along its normal", "values": {"electron_barrier_eV": 2.82, "hole_barrier_eV": 1.57, "work_of_separation_J_per_m2": 2.26, "shortest_distance_across_A": 1.72, "interface_dipole_eV": -0.14}, "standard_errors": {}, "definitions": {"electron_barrier_eV": "The substrate's conduction edge less the Fermi level.", "hole_barrier_eV": "The Fermi level less the substrate's valence edge.", "work_of_separation_J_per_m2": "The energy to part the interface into two relaxed slabs, with the film still strained.", "shortest_distance_across_A": "The shortest distance between an atom of the substrate and one of the film.", "interface_dipole_eV": "How far joining raises the film's levels against the substrate's, from where a common vacuum level puts them."}, "search": ["the learned potential PET-MAD, with D3's dispersion, relaxed 32 placings of 2 pairs of endings, and has a work of separation of 2.26 J/m² for this one", "AlGaN₂ ends, before relaxing and in one cell of its face, in Al₂N₂, Ga₂N₂ at 1.6 Å", "Ag₂F ends, before relaxing and in one cell of its face, in Ag, F at 0.9 Å, Ag at 1.7 Å, Ag at 2.6 Å", "AlGaN₂'s indices are on its ordered cell's axes, and its (100) is the (11-20) face of its parent wurtzite"], "other_endings": ["in the same DFT with AlGaN₂ ending in Ga₂N₂, Al₂N₂ at 1.6 Å, which ranks 0.59 J/m² behind: electron barrier 2.42 eV, hole barrier 1.97 eV, dipole −0.02 eV and work of separation 1.67 J/m², with a bare ionisation energy of 6.97 eV for AlGaN₂ and F–Ga nearest across (its joined cell's furthest atom, of F, moved 1.63 Å; less sure, for a rearranged joined cell)"], "bonding": "shortest distance across 1.72 Å (F–Al, the film's atom first); contacts within 1.17 times their covalent radii and 0.7 Å of both atoms' shortest: F–Al 4.8 per nm² at 1.72–1.76 Å, Ag–N 7.2 per nm² at 2.16–2.40 Å, Ag–Al 4.8 per nm² at 2.75–2.95 Å", "structure": {"cell_A": [[0.0, 5.435, 0.0], [-15.263, 0.0, 0.0], [0.0, 0.0, 44.8]], "symbols": "Ga Ga N N Al Al N N Ga Ga N N Al Al N N Ga Ga N N Al Al N N Ga Ga N N Al Al N N Ga Ga N N Al Al N N Ga Ga N N Al Al N N Ga Ga N N Al Al N N Ga Ga N N Al Al N N Ga Ga N N Al Al N N Ga Ga N N Al Al N N Ga Ga N N Al Al N N Ga Ga N N Al Al N N Ga Ga N N Al Al N N Ga Ga N N Al Al N N Ga Ga N N Al Al N N Ga Ga N N Al Al N N Ga Ga N N Al Al N N Ga Ga N N Al Al N N Ag F Ag Ag F Ag Ag F Ag Ag F Ag Ag F Ag Ag F Ag Ag F Ag Ag F Ag Ag F Ag Ag F Ag Ag F Ag Ag F Ag Ag F Ag Ag F Ag Ag F Ag Ag F Ag Ag F Ag Ag F Ag Ag F Ag Ag F Ag Ag F Ag Ag F Ag Ag F Ag Ag F Ag Ag F Ag", "substrate_atoms": 144, "positions_from_the_learned_potential_A": [[-5.21, 4.7, 7.06], [-7.75, 0.74, 7.06], [-7.02, 4.48, 6.88], [-9.56, 0.95, 6.88], [-7.63, 3.6, 8.39], [-5.08, 1.84, 8.39], [-9.52, 3.59, 8.41], [-6.97, 1.85, 8.41], [-5.09, 4.53, 10.01], [-7.63, 0.91, 10.01], [-7.05, 4.48, 9.99], [-9.6, 0.95, 9.99], [-7.63, 3.62, 11.56], [-5.09, 1.82, 11.56], [-9.53, 3.58, 11.56], [-6.98, 1.85, 11.56], [-5.09, 4.52, 13.13], [-7.63, 0.92, 13.13], [-7.05, 4.49, 13.13], [-9.6, 0.94, 13.13], [-7.63, 3.62, 14.7], [-5.09, 1.82, 14.7], [-9.52, 3.58, 14.7], [-6.98, 1.85, 14.7], [-5.09, 4.52, 16.27], [-7.63, 0.92, 16.27], [-7.05, 4.49, 16.27], [-9.6, 0.94, 16.27], [-7.63, 3.62, 17.84], [-5.09, 1.82, 17.84], [-9.52, 3.58, 17.84], [-6.98, 1.85, 17.84], [-5.08, 4.52, 19.41], [-7.63, 0.92, 19.42], [-7.04, 4.5, 19.4], [-9.58, 0.94, 19.41], [-7.62, 3.62, 20.96], [-5.07, 1.82, 20.98], [-9.51, 3.6, 20.96], [-6.97, 1.85, 20.99], [-5.07, 4.53, 22.54], [-7.63, 0.91, 22.57], [-7.03, 4.5, 22.54], [-9.58, 0.96, 22.55], [-7.68, 3.53, 23.99], [-5.12, 1.87, 24.04], [-9.5, 3.61, 24.02], [-6.98, 1.83, 24.16], [-0.12, 4.7, 7.06], [-2.66, 0.74, 7.06], [-1.93, 4.48, 6.88], [-4.47, 0.95, 6.88], [-2.54, 3.6, 8.39], [-15.26, 1.84, 8.39], [-4.43, 3.59, 8.41], [-1.88, 1.85, 8.41], [-0.0, 4.53, 10.01], [-2.55, 0.91, 10.01], [-1.97, 4.48, 9.99], [-4.51, 0.95, 9.99], [-2.55, 3.62, 11.56], [-0.0, 1.82, 11.56], [-4.44, 3.58, 11.56], [-1.89, 1.85, 11.56], [-0.0, 4.52, 13.13], [-2.55, 0.92, 13.13], [-1.96, 4.49, 13.13], [-4.51, 0.94, 13.13], [-2.54, 3.62, 14.7], [-0.0, 1.82, 14.7], [-4.43, 3.58, 14.7], [-1.89, 1.85, 14.7], [-0.0, 4.52, 16.27], [-2.55, 0.92, 16.27], [-1.96, 4.49, 16.27], [-4.51, 0.94, 16.27], [-2.54, 3.62, 17.84], [-0.0, 1.82, 17.84], [-4.43, 3.58, 17.84], [-1.89, 1.85, 17.84], [-15.26, 4.52, 19.43], [-2.54, 0.91, 19.42], [-1.96, 4.49, 19.4], [-4.5, 0.94, 19.41], [-2.53, 3.62, 20.98], [-0.0, 1.81, 21.0], [-4.43, 3.59, 20.96], [-1.9, 1.84, 20.99], [-0.0, 4.53, 22.63], [-2.54, 0.91, 22.6], [-1.95, 4.5, 22.53], [-4.5, 0.93, 22.54], [-2.57, 3.56, 24.04], [-0.04, 1.86, 24.1], [-4.41, 3.56, 24.02], [-1.88, 1.87, 24.1], [-10.3, 4.7, 7.06], [-12.84, 0.74, 7.06], [-12.1, 4.48, 6.88], [-14.65, 0.95, 6.88], [-12.72, 3.6, 8.39], [-10.17, 1.84, 8.39], [-14.61, 3.59, 8.41], [-12.06, 1.85, 8.41], [-10.18, 4.53, 10.01], [-12.72, 0.91, 10.01], [-12.14, 4.48, 9.99], [-14.68, 0.95, 9.99], [-12.72, 3.62, 11.56], [-10.18, 1.82, 11.56], [-14.61, 3.58, 11.56], [-12.07, 1.85, 11.56], [-10.18, 4.52, 13.13], [-12.72, 0.92, 13.13], [-12.14, 4.49, 13.13], [-14.68, 0.94, 13.13], [-12.72, 3.62, 14.7], [-10.18, 1.82, 14.7], [-14.61, 3.58, 14.7], [-12.06, 1.85, 14.7], [-10.18, 4.52, 16.27], [-12.72, 0.92, 16.27], [-12.14, 4.49, 16.27], [-14.68, 0.94, 16.27], [-12.72, 3.62, 17.84], [-10.18, 1.82, 17.84], [-14.61, 3.58, 17.84], [-12.06, 1.85, 17.84], [-10.18, 4.53, 19.4], [-12.73, 0.91, 19.4], [-12.13, 4.5, 19.4], [-14.68, 0.94, 19.42], [-12.73, 3.61, 20.95], [-10.17, 1.83, 20.97], [-14.62, 3.58, 21.01], [-12.06, 1.85, 20.96], [-10.17, 4.56, 22.52], [-12.73, 0.91, 22.54], [-12.11, 4.5, 22.5], [-14.67, 0.93, 22.57], [-12.75, 3.5, 23.93], [-10.2, 1.9, 24.05], [-14.55, 3.55, 24.13], [-12.02, 1.83, 24.07], [-1.45, 2.31, 37.67], [-2.98, 0.6, 37.92], [-1.46, 4.77, 36.62], [-15.19, 2.84, 35.36], [-1.45, 1.04, 34.79], [-2.98, 5.01, 33.7], [-1.45, 2.89, 32.84], [-2.98, 1.22, 31.96], [-1.42, 5.03, 31.06], [-15.18, 2.99, 30.0], [-1.48, 1.17, 29.3], [-3.16, 5.12, 28.42], [-1.35, 3.26, 27.6], [-14.87, 1.13, 25.63], [-2.25, 1.1, 26.2], [-4.51, 2.31, 37.67], [-6.03, 0.6, 37.92], [-4.51, 4.77, 36.62], [-2.98, 2.84, 35.36], [-4.51, 1.04, 34.79], [-6.03, 5.01, 33.7], [-4.5, 2.89, 32.84], [-6.03, 1.22, 31.96], [-4.54, 4.92, 31.05], [-2.89, 2.9, 30.2], [-4.69, 1.24, 29.46], [-6.1, 4.96, 28.38], [-4.15, 2.68, 27.68], [-1.99, 4.38, 25.44], [-5.23, 4.3, 25.88], [-7.56, 2.31, 37.67], [-9.08, 0.6, 37.92], [-7.56, 4.77, 36.62], [-6.03, 2.84, 35.36], [-7.56, 1.04, 34.79], [-9.09, 5.01, 33.7], [-7.56, 2.89, 32.84], [-9.08, 1.22, 31.96], [-7.54, 5.04, 31.0], [-6.17, 2.85, 30.13], [-7.6, 1.55, 28.51], [-8.99, 5.02, 28.42], [-7.63, 3.22, 26.84], [-4.66, 1.2, 25.58], [-7.48, 0.39, 25.83], [-10.61, 2.31, 37.67], [-12.14, 0.6, 37.92], [-10.62, 4.77, 36.62], [-9.09, 2.84, 35.36], [-10.61, 1.04, 34.79], [-12.14, 5.01, 33.7], [-10.61, 2.89, 32.84], [-12.14, 1.22, 31.96], [-10.65, 4.95, 31.07], [-9.03, 2.89, 30.22], [-10.53, 1.12, 29.42], [-12.14, 5.01, 28.22], [-10.55, 2.79, 27.86], [-9.69, 1.4, 25.65], [-10.23, 4.46, 25.9], [-13.66, 2.31, 37.67], [-15.19, 0.6, 37.92], [-13.67, 4.77, 36.62], [-12.14, 2.84, 35.36], [-13.66, 1.04, 34.79], [-15.19, 5.01, 33.7], [-13.66, 2.89, 32.84], [-15.19, 1.22, 31.96], [-13.66, 5.0, 31.08], [-12.19, 2.89, 30.15], [-13.71, 1.3, 29.54], [-15.0, 5.29, 28.3], [-13.97, 3.52, 26.49], [-12.47, 1.81, 27.26], [-12.64, 0.28, 25.57]], "relaxed_positions_A": [[-5.21, 4.7, 7.06], [-7.75, 0.74, 7.06], [-7.02, 4.48, 6.88], [-9.56, 0.95, 6.88], [-7.63, 3.6, 8.39], [-5.08, 1.84, 8.39], [-9.52, 3.59, 8.41], [-6.97, 1.85, 8.41], [-5.09, 4.53, 10.01], [-7.63, 0.91, 10.01], [-7.05, 4.48, 9.99], [-9.6, 0.95, 9.99], [-7.63, 3.62, 11.56], [-5.09, 1.82, 11.56], [-9.53, 3.58, 11.56], [-6.98, 1.85, 11.56], [-5.09, 4.52, 13.13], [-7.63, 0.92, 13.13], [-7.05, 4.49, 13.13], [-9.6, 0.94, 13.13], [-7.63, 3.62, 14.7], [-5.09, 1.82, 14.7], [-9.52, 3.58, 14.7], [-6.98, 1.85, 14.7], [-5.09, 4.52, 16.27], [-7.63, 0.92, 16.27], [-7.05, 4.49, 16.27], [-9.6, 0.94, 16.27], [-7.63, 3.62, 17.84], [-5.09, 1.82, 17.84], [-9.52, 3.58, 17.84], [-6.98, 1.85, 17.84], [-5.08, 4.52, 19.41], [-7.63, 0.92, 19.41], [-7.04, 4.5, 19.41], [-9.59, 0.95, 19.41], [-7.62, 3.62, 20.96], [-5.07, 1.82, 20.98], [-9.51, 3.6, 20.96], [-6.97, 1.85, 20.99], [-5.06, 4.53, 22.55], [-7.62, 0.91, 22.57], [-7.03, 4.49, 22.55], [-9.57, 0.97, 22.55], [-7.67, 3.53, 24.0], [-5.11, 1.87, 24.06], [-9.49, 3.62, 24.02], [-6.97, 1.83, 24.16], [-0.12, 4.7, 7.06], [-2.66, 0.74, 7.06], [-1.93, 4.48, 6.88], [-4.47, 0.95, 6.88], [-2.54, 3.6, 8.39], [-15.26, 1.84, 8.39], [-4.43, 3.59, 8.41], [-1.88, 1.85, 8.41], [-0.0, 4.53, 10.01], [-2.55, 0.91, 10.01], [-1.97, 4.48, 9.99], [-4.51, 0.95, 9.99], [-2.55, 3.62, 11.56], [-0.0, 1.82, 11.56], [-4.44, 3.58, 11.56], [-1.89, 1.85, 11.56], [-0.0, 4.52, 13.13], [-2.55, 0.92, 13.13], [-1.96, 4.49, 13.13], [-4.51, 0.94, 13.13], [-2.54, 3.62, 14.7], [-0.0, 1.82, 14.7], [-4.43, 3.58, 14.7], [-1.89, 1.85, 14.7], [-0.0, 4.52, 16.27], [-2.55, 0.92, 16.27], [-1.96, 4.49, 16.27], [-4.51, 0.94, 16.27], [-2.54, 3.62, 17.84], [-0.0, 1.82, 17.84], [-4.43, 3.58, 17.84], [-1.89, 1.85, 17.84], [-15.27, 4.52, 19.43], [-2.54, 0.91, 19.42], [-1.96, 4.49, 19.41], [-4.5, 0.94, 19.41], [-2.53, 3.62, 20.98], [-0.01, 1.81, 21.0], [-4.43, 3.59, 20.97], [-1.9, 1.84, 21.0], [0.0, 4.52, 22.64], [-2.54, 0.9, 22.61], [-1.95, 4.49, 22.55], [-4.5, 0.94, 22.55], [-2.56, 3.56, 24.06], [-0.03, 1.85, 24.11], [-4.41, 3.56, 24.05], [-1.87, 1.87, 24.12], [-10.3, 4.7, 7.06], [-12.84, 0.74, 7.06], [-12.1, 4.48, 6.88], [-14.65, 0.95, 6.88], [-12.72, 3.6, 8.39], [-10.17, 1.84, 8.39], [-14.61, 3.59, 8.41], [-12.06, 1.85, 8.41], [-10.18, 4.53, 10.01], [-12.72, 0.91, 10.01], [-12.14, 4.48, 9.99], [-14.68, 0.95, 9.99], [-12.72, 3.62, 11.56], [-10.18, 1.82, 11.56], [-14.61, 3.58, 11.56], [-12.07, 1.85, 11.56], [-10.18, 4.52, 13.13], [-12.72, 0.92, 13.13], [-12.14, 4.49, 13.13], [-14.68, 0.94, 13.13], [-12.72, 3.62, 14.7], [-10.18, 1.82, 14.7], [-14.61, 3.58, 14.7], [-12.06, 1.85, 14.7], [-10.18, 4.52, 16.27], [-12.72, 0.92, 16.27], [-12.14, 4.49, 16.27], [-14.68, 0.94, 16.27], [-12.72, 3.62, 17.84], [-10.18, 1.82, 17.84], [-14.61, 3.58, 17.84], [-12.06, 1.85, 17.84], [-10.18, 4.53, 19.4], [-12.73, 0.91, 19.41], [-12.13, 4.5, 19.4], [-14.68, 0.94, 19.42], [-12.73, 3.61, 20.95], [-10.17, 1.83, 20.97], [-14.61, 3.58, 21.01], [-12.06, 1.85, 20.97], [-10.16, 4.56, 22.52], [-12.73, 0.91, 22.54], [-12.11, 4.5, 22.51], [-14.67, 0.93, 22.58], [-12.74, 3.5, 23.95], [-10.19, 1.91, 24.05], [-14.53, 3.54, 24.14], [-12.01, 1.83, 24.07], [-1.48, 2.31, 37.68], [-3.01, 0.59, 37.92], [-1.49, 4.76, 36.62], [-15.22, 2.83, 35.36], [-1.48, 1.03, 34.8], [-3.01, 5.01, 33.71], [-1.48, 2.88, 32.85], [-3.01, 1.21, 31.97], [-1.45, 5.0, 31.08], [-15.2, 2.99, 29.98], [-1.53, 1.17, 29.35], [-3.23, 5.12, 28.43], [-1.38, 3.29, 27.61], [-14.85, 1.09, 25.61], [-2.18, 1.09, 26.24], [-4.54, 2.31, 37.68], [-6.06, 0.59, 37.92], [-4.54, 4.76, 36.62], [-3.01, 2.83, 35.36], [-4.53, 1.03, 34.8], [-6.06, 5.01, 33.71], [-4.53, 2.88, 32.85], [-6.06, 1.21, 31.97], [-4.55, 4.93, 31.09], [-2.94, 2.9, 30.19], [-4.75, 1.23, 29.49], [-6.14, 4.96, 28.39], [-4.16, 2.62, 27.66], [-1.98, 4.37, 25.46], [-5.23, 4.31, 25.9], [-7.59, 2.31, 37.68], [-9.11, 0.59, 37.92], [-7.59, 4.76, 36.62], [-6.06, 2.83, 35.36], [-7.59, 1.03, 34.8], [-9.11, 5.01, 33.71], [-7.59, 2.88, 32.85], [-9.11, 1.21, 31.97], [-7.58, 5.05, 31.01], [-6.18, 2.89, 30.16], [-7.67, 1.56, 28.54], [-9.05, 5.01, 28.44], [-7.63, 3.21, 26.88], [-4.61, 1.18, 25.57], [-7.47, 0.38, 25.84], [-10.64, 2.31, 37.68], [-12.17, 0.59, 37.92], [-10.64, 4.76, 36.62], [-9.12, 2.83, 35.36], [-10.64, 1.03, 34.8], [-12.17, 5.01, 33.71], [-10.64, 2.88, 32.85], [-12.16, 1.21, 31.97], [-10.65, 4.94, 31.09], [-9.03, 2.88, 30.2], [-10.58, 1.16, 29.48], [-12.14, 4.99, 28.23], [-10.58, 2.75, 27.8], [-9.68, 1.42, 25.66], [-10.15, 4.49, 25.91], [-13.69, 2.31, 37.68], [-15.22, 0.59, 37.92], [-13.7, 4.76, 36.62], [-12.17, 2.83, 35.36], [-13.69, 1.03, 34.8], [-15.22, 5.01, 33.71], [-13.69, 2.88, 32.85], [-15.22, 1.21, 31.97], [-13.68, 4.98, 31.1], [-12.19, 2.91, 30.15], [-13.72, 1.29, 29.59], [-15.02, 5.32, 28.33], [-14.02, 3.54, 26.49], [-12.57, 1.82, 27.3], [-12.58, 0.27, 25.59]], "largest_force_eV_per_A": 0.017}, "notes_on_the_results": {"warnings": ["The joined cell has rearranged, moving an atom of F in Ag₂F by 3.5 Å, and another search could end elsewhere.", "The crystals have begun to react or mix, and the values include that. These atoms have lost at least half of their shortest bonds to their own crystal, and are bonded to the other: 1 F of Ag₂F (from Ag to Al).", "In the joined cell, through much of the slab of Ag₂F, some distances between neighbours have changed by about 0.3 Å beyond any strain, so it may no longer have the structure that is named."]}, "run_times": ["structure search with the learned potential PET-MAD and D3 (219 atoms): 645 s on 16 vCPUs (AMD EPYC).", "r²SCAN+rVV10 potentials and edges of a bulk crystal in our DFT code (8 atoms): 5 s on 16 vCPUs (AMD EPYC).", "HSE06 band edges of a bulk crystal in our DFT code (8 atoms): 7 s on 16 vCPUs (AMD EPYC).", "r²SCAN+rVV10 relaxation of a slab in our DFT code, 5 runs (75 to 219 atoms): 103 to 984 s each on 16 vCPUs (AMD EPYC, Intel Xeon).", "r²SCAN+rVV10 single point of a slab in our DFT code, 5 runs (75 to 219 atoms): 95 to 727 s each on 16 vCPUs (Intel Xeon)."]}